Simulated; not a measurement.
{"formula": "Ba2SrTcO6", "space_group": "P2_1/c", "property": "magnetic ground state among collinear orders", "method": {"name": "r²SCAN", "program": "dft", "known_error": "On oxides and halides that come out as metals without a U in our tests, it told rightly whether a magnet has a net moment or is an antiferromagnet in 25 of 44, and gave moments to 32 of 38 that have no magnetic order. Its competing phases and elements may have used any of our builds. Put on one zero, their energies agreed within 0.13 meV per atom in nine of ten, but about one magnetic run in fifty ended in another state."}, "notes": ["The moments are spins alone, and a site's is that within a sphere whose radius is about 0.4 of its atom's shortest bond. That holds only a third to three quarters of a 4d or 5d ion's spin.", "The polarisation is averaged over about 0.1 eV.", "The crystal's structure is within 0.1 Å of space group C2/m.", "Without a U, r²SCAN can turn an insulating oxide or halide with moments into a metal.", "r²SCAN can give a metal moments that are too large, or that the real one lacks, and can choose the wrong order."], "caution": "Some of these results are doubtful; see the notes after them.", "values": {"magnetic_order": "ferromagnetic", "kind_of_order_is_decided_in_this_method": true, "net_moment_μB_per_formula_unit": 1.0, "magnetisation_T": 0.075, "site_moments_μB": {"Tc": 0.55}, "spin_polarisation_at_fermi_level_percent": 100, "whole_band_gap_of_the_insulating_spin_eV": 2.0, "list_of_orders": [{"order": "parallel spins", "energy_meV_per_magnetic_atom": 0}, {"order": "spins opposed in none of the Tc–Tc pairs at 6.00 Å, all at 6.07 Å and all at 6.13 Å", "energy_meV_per_magnetic_atom": 5.8}, {"order": "spins opposed in 1/3 of the Tc–Tc pairs at 6.00 Å, half at 6.07 Å and none at 6.13 Å", "energy_meV_per_magnetic_atom": 5.9}, {"order": "spins opposed in 2/3 of the Tc–Tc pairs at 6.00 Å, none at 6.07 Å and all at 6.13 Å", "energy_meV_per_magnetic_atom": 7.2}]}, "structure": {"cell": {"a": 6.126, "b": 6.007, "c": 10.377, "beta": 125.14}, "sites": [["Ba", "4e", 0.26, 0.003, 0.7538], ["Sr", "2a", 0, 0, 0], ["Tc", "2d", 0.5, 0, 0.5], ["O", "4e", 0.2145, 0.0008, 0.2821], ["O", "4e", 0.3134, 0.7201, 0.0352], ["O", "4e", 0.3247, 0.232, 0.5385]], "relaxed_in": "r²SCAN", "starting_structure": "a guess, made by putting other elements into another crystal's structure, and relaxing or resizing it with learned potentials"}, "ground_state": {"method": "r²SCAN", "program": "dft", "energy_above_hull_meV_per_atom": 0}, "notes_on_the_results": {"notes": ["By their coarse meshes of k-points, the list's energies can be several meV off.", "This is the lowest state found from nine collinear starts. The list's distances and energies, per Tc, are from rougher runs with fewer k-points, on the structure relaxed from parallel spins. With the two compared states relaxed and with the full k-points, the best other state lies 4.9 meV per Tc higher. The list leaves out further states, from +7.8 up.", "It is a half-metal, with its gap in the minority spin."]}}